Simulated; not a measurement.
{"property": "segregation of a dopant, solute or vacancy to a planar fault", "host": "AlN", "host_structure": "wurtzite", "fault": "prismatic stacking fault on (1 1 -2 0), with a shift of 1/2[1 -1 0 1]", "guest": "Bi on a site of N, neutral", "series": ["Guests on sites of N at the prismatic stacking fault on (1 1 -2 0), with a shift of 1/2[1 -1 0 1] in wurtzite AlN"], "definition": "A segregation energy is that of the cell with the guest at a site, less that with it at the reference, 11.8 Å from the fault's middle. A negative one means that the fault binds the guest. The record is for this charge alone, which needn't be the stable one.", "method": "r²SCAN, with plane waves and PAW, in a fixed periodic cell of 240 sites, in which the faults lie 23 Å apart and the guest 10.0 Å from its images. The learned potential PET-MAD, which knows no charge, relaxed 24 starts, with the guest or its neighbours pushed off each site. r²SCAN relaxed every atom, from each ideal site and from a form off it, shaken and without symmetry. The plane waves faded out smoothly about a cutoff of 510 eV, with Gaussian smearing of 0.01 eV, and energies are taken to zero width. The k-mesh was 2×2×1, shifted off Γ. The DFT code's search for lower electronic states ran on each final structure, and included magnetic ones. HSE06 and PBEsol repeated the main sites as single points on r²SCAN's structures, at 480 and 480 eV. The structures were scaled by 1.002 for PBEsol, which brings the pure host to that functional's own volume. There is no spin–orbit coupling, and no vibration or temperature. Neighbours are listed out to 2.30 Å, or to 1.22 times the nearest one's distance if that is more.", "known_errors": "No segregation energy has been checked against a measurement. Wider or longer cells moved ten guests' energies by 0.003 eV (3%) on average, and at most by 0.019. A search with about three times the starts, and harder shakes, changed one of 32 cases drawn at random by over 0.01 eV: an interstitial H, by 0.08. None of those guests had a lone pair.", "segregation_energy_on_the_site_nearest_the_fault's_middle_eV": {"r2SCAN": -1.714, "HSE06": -1.651, "PBEsol": -1.693}, "agreement": "The methods agree on the sign. They span 0.063, or 4% of their mean size.", "sites": [{"height_ang": -0.9, "segregation_energy_eV": {"r2SCAN": -1.714, "HSE06": -1.651, "PBEsol": -1.693}, "r2SCAN": {"without_the_guest": {"neighbours_ang": "1 Al at 1.845, 2 Al at 1.898, 1 Al at 1.947", "bader_charge_e": -2.49}, "neighbours_ang": "1 Al at 2.404, 1 Al at 2.421, 1 Al at 2.532, 1 Al at 2.743, 1 Al at 2.827, 1 N at 2.918", "move_off_the_site_ang": 0.82, "bader_charge_e": -2.09, "gap_on_a_mesh_that_misses_the_band_edges_eV": 3.26}}, {"height_ang": -2.43, "segregation_energy_eV": {"r2SCAN": 0.187, "HSE06": 0.205, "PBEsol": 0.189}, "r2SCAN": {"without_the_guest": {"neighbours_ang": "1 Al at 1.863, 1 Al at 1.879, 2 Al at 1.892", "bader_charge_e": -2.51}, "neighbours_ang": "1 Al at 2.357, 1 Al at 2.397, 1 Al at 2.421, 1 Al at 2.441", "move_off_the_site_ang": 0.19, "bader_charge_e": -2.13, "gap_on_a_mesh_that_misses_the_band_edges_eV": 3.38}}, {"height_ang": -3.98, "segregation_energy_eV": {"r2SCAN": -0.044}, "r2SCAN": {"without_the_guest": {"neighbours_ang": "2 Al at 1.886, 2 Al at 1.898", "bader_charge_e": -2.5}, "neighbours_ang": "2 Al at 2.397, 1 Al at 2.408, 1 Al at 2.453", "move_off_the_site_ang": 0.14, "bader_charge_e": -2.13, "gap_on_a_mesh_that_misses_the_band_edges_eV": 3.38}}, {"height_ang": -5.53, "segregation_energy_eV": {"r2SCAN": -0.033}, "r2SCAN": {"without_the_guest": {"neighbours_ang": "3 Al at 1.889, 1 Al at 1.900", "bader_charge_e": -2.5}, "neighbours_ang": "3 Al at 2.399, 1 Al at 2.455", "move_off_the_site_ang": 0.15, "bader_charge_e": -2.13, "gap_on_a_mesh_that_misses_the_band_edges_eV": 3.46}}, {"height_ang": -10.19, "segregation_energy_eV": {"r2SCAN": 0.003}, "r2SCAN": {"without_the_guest": {"neighbours_ang": "3 Al at 1.888, 1 Al at 1.900", "bader_charge_e": -2.5}, "neighbours_ang": "3 Al at 2.398, 1 Al at 2.454", "move_off_the_site_ang": 0.15, "bader_charge_e": -2.13, "gap_on_a_mesh_that_misses_the_band_edges_eV": 3.51}}, {"height_ang": 11.75, "role": "the reference", "stands_at_eV": 0.0, "r2SCAN": {"without_the_guest": {"neighbours_ang": "3 Al at 1.888, 1 Al at 1.900", "bader_charge_e": -2.5}, "neighbours_ang": "3 Al at 2.398, 1 Al at 2.454", "move_off_the_site_ang": 0.15, "bader_charge_e": -2.13, "gap_on_a_mesh_that_misses_the_band_edges_eV": 3.51}}], "relaxation_volume_at_the_reference_from_the_cell's_pressure_r2SCAN_ang3": 25.9, "clean_fault_r2SCAN": {"energy_mJ_per_m2": 1136, "expansion_along_the_normal_ang": 0.19, "volume_for_each_site_ang3": 10.49}, "perfect_crystal_r2SCAN": {"space_group": "P6_3mc (186)", "unstrained_cell_to_which_the_indices_refer": {"a_ang": 3.107, "b_ang": 3.107, "c_ang": 4.979, "alpha": 90.0, "beta": 90.0, "gamma": 120.0}, "bulk_modulus_at_fixed_shape_and_sites_GPa": 211, "unstrained_gap_eV": 4.91}, "structures_r2SCAN": {"about": "The atoms are those nearest the guest, in Å from it, with z along the fault's normal.", "cell_ang": [[9.958, 0.0, 0.0], [0.0, 10.763, 0.0], [-2.489, 0.0, 23.493]], "at_a_height_of_-0.9_ang": ["Bi 0.000 0.000 0.000", "Al -0.908 -1.055 1.960", "Al -0.859 0.329 -2.239", "Al 2.391 -0.779 -0.293", "Al -0.728 -2.631 -0.270", "Al -0.673 2.724 -0.352", "N -0.104 2.057 -2.067", "N 2.568 -0.849 1.611", "N -0.117 -2.758 1.540", "N -0.107 2.765 1.530", "N 2.534 0.115 -1.946", "Al 1.795 1.869 -1.902", "N -0.105 0.033 3.215", "Al -3.120 -0.800 -0.300", "N -2.752 -0.871 1.622", "N -2.713 0.118 -1.944"], "at_the_reference": ["Bi 0.000 0.000 0.000", "Al -0.905 1.093 1.932", "Al -0.904 1.093 -1.932", "Al -0.900 -2.224 0.000", "Al 2.454 -0.007 0.000", "Al -3.128 -0.008 0.000", "N 2.526 0.935 1.647", "N 2.526 0.935 -1.647", "N 2.525 -1.904 0.000", "N -0.151 2.787 1.662", "N -0.151 2.787 -1.662", "N -0.150 -2.825 1.608", "N -0.150 -2.825 -1.609", "N -0.149 0.019 3.264", "N -0.149 0.019 -3.265", "N -2.768 0.933 1.647", "N -2.768 0.933 -1.648", "N -2.766 -1.904 0.000"]}, "run_times": ["r²SCAN relaxation of the perfect crystal, in the DFT code (4 atoms): 10 s on 8 vCPUs (AMD EPYC).", "a search of a boundary's structures on the learned potential PET-MAD (60 atoms): 63 s on 16 vCPUs (AMD EPYC).", "r²SCAN relaxation of a fault, with single points of it and of the perfect crystal, in the DFT code (60 atoms): 410 s on 16 vCPUs (AMD EPYC).", "a search of a guest's sites and forms on the learned potential PET-MAD (240 atoms): 225 s on 16 vCPUs (Intel Xeon).", "r²SCAN runs of the wide cell without a guest, in the DFT code, 2 runs (240 atoms): 26 to 88 s each on 16 vCPUs (AMD EPYC, Intel Xeon).", "r²SCAN relaxation and single point of a guest at one site, in the DFT code, 12 runs (240 atoms): 134 to 874 s each on 16 vCPUs (AMD EPYC, Intel Xeon).", "HSE06 single points on r²SCAN's structures, in the DFT code (240 atoms): 1,951 s on 32 vCPUs (Intel Xeon).", "PBEsol search for the perfect crystal's volume, in the DFT code (4 atoms): 4 s on 8 vCPUs (AMD EPYC).", "PBEsol single points on r²SCAN's structures, in the DFT code, 3 runs (240 atoms): 116 to 126 s each on 16 vCPUs (Intel Xeon 6975P-C)."]}